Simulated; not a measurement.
{"property": "nucleation of a metal on a surface: a small cluster, flat against heaped", "metal": "Cu", "atoms": 2, "substrate": "α-cristobalite SiO₂(101) with 4.9 Si–CH₃ per nm²", "series": ["Cu clusters on α-cristobalite SiO₂(101) with 4.9 Si–CH₃ per nm², by the number of atoms", "Clusters of 2 atoms on α-cristobalite SiO₂(101) with 4.9 Si–CH₃ per nm², by the metal", "Clusters of 2 Cu atoms, by the substrate"], "slab": "The slab was cut from the bulk crystal, with two sheets of tetrahedra. Its lowest layers are held at the bulk's places, and their cut bonds are capped with H. Its top was annealed with the learned potential PET-MAD-S 1.6, and r²SCAN+rVV10 then chose among several forms. Its cell has 128 atoms.", "method": "Plane-wave PAW DFT, with a dipole correction, a 2×2 k-mesh and 0.03 eV of Gaussian smearing, from which the energies are extrapolated to none. r²SCAN+rVV10 (cutoff 570 eV) chose the structures. PBEsol (510 eV) and rev-vdW-DF2 (510 eV) relaxed those again wherever they give a value, with no wider search. All are on r²SCAN+rVV10's lattice. HSE06+D3(BJ) (510 eV) gives single points on r²SCAN+rVV10's structures. In the DFT code each final energy had a search for lower electronic states with collinear spins, which doesn't try every magnetic order. There is no spin–orbit, zero-point or thermal term, and no vibrations were calculated. The free atom is in each method's lowest state, which needn't be the real atom's.", "search": "The learned potentials PET-MAD-S v1.6.0 and PET-OMat-S v1.0.0 (with D3) and a third one relaxed 406 random, grown and altered starts, some of them as deep as the lone adatom, and any that split or came within 4.3 Å of its periodic image was dropped. r²SCAN+rVV10 at 450 eV on a 1×1 k-mesh shifted off Γ began to relax 22 of their low structures, and went on with 11, of which 4 had the full settings. A potential also chose some of the relaxations' steps, but every structure here ends on DFT's own forces (at most 0.06 eV/Å, or 0.08 in the other relaxed methods).", "definitions": "A cluster is heaped if an atom sits on top of others, or stands over 1.2 Å above one and clearly further from the slab, so an upright one counts. Any other is called flat, and can be tilted, puckered or even three-dimensional. Either may be a saddle. One under which a bond of the slab has parted counts apart, as reacted. Reactions, alloying and defects weren't searched for. But for their difference, the energies are of the lower of flat and heaped, and a positive binding is a gain.", "known_errors": "This method missed our own marks against measurements. In r²SCAN+rVV10, dimers' binding on metals had a median error of 47% (0.09 eV; always guessing the measured median gives 34%), too strong in 6 of 14, with the right sign in 10 of 11 changes over 0.1 eV. Lone atoms' binding, nearly all on metals, had a median error of 26% (0.53 eV; always guessing the measured median gives 15%), too strong in 21 of 26, with the right sign in 48 of 62 changes over 0.1 eV. Whether the flat cluster of six is the lower gave the observed wetting in 50 of 59 pairs, and wrongly said 'wets' in 9 and 'does not wet' in 0, while guessing that metals alone are wetted gets 50. No nitride, silica or passivated face was among these. A search of twice the effort from another seed, on 25 random pairs of this sort, ended over 0.1 eV lower for 8 of 129 structures and as much higher for 1 (by at most 1.2 eV, or 11% of that one's binding against free atoms). It found 6 forms that the first hadn't, and missed 3. With a denser mesh (and a metal one layer thicker) or a wider sheet, the binding per atom of 12 clusters of four against free atoms moved by at most 0.09 eV (2%). Heaped less flat moved by at most 0.11 eV (10% of its mean size), but for one case whose new search missed the lowest heap, by 2.0 eV.", "energies_eV": {"heaped less flat, for the whole cluster (positive if flat is lower)": {"r²SCAN+rVV10": -0.26, "PBEsol": -0.2, "HSE06+D3(BJ)": -0.4}, "binding per atom, against lone adatoms": {"r²SCAN+rVV10": 1.15, "PBEsol": 1.29, "rev-vdW-DF2": 1.22, "HSE06+D3(BJ)": 1.12}, "binding of the last atom, against a lone adatom": {"r²SCAN+rVV10": 2.31, "PBEsol": 2.58, "rev-vdW-DF2": 2.44, "HSE06+D3(BJ)": 2.24}, "energy per atom over the bulk metal": {"r²SCAN+rVV10": 2.5, "PBEsol": 2.44, "rev-vdW-DF2": 2.12}, "binding per atom, against free atoms": {"r²SCAN+rVV10": 1.64, "PBEsol": 1.64, "rev-vdW-DF2": 1.47, "HSE06+D3(BJ)": 1.36}}, "agreement_on_the_sign": {"heaped less flat, for the whole cluster (positive if flat is lower)": "all 3 methods agree", "binding per atom, against lone adatoms": "all 4 methods agree"}, "changes_of_form": ["In rev-vdW-DF2 the flat cluster became heaped."], "structures_in_r²SCAN+rVV10": {"surface_cell_ang": [[12.86, 0.0], [-2.05, 12.69]], "flat": {"shape": "a line", "raised_atoms": 0, "distances_between_neighbours_ang": [2.19], "each_atom's_nearest_in_the_slab_ang": ["H 1.88, H 1.96, C 2.27", "H 1.89, H 2.04, C 2.30"], "heights_over_the_clean_slab's_highest_atom_but_H_ang": [0.77, 0.93], "largest_move_of_a_slab_atom_but_H_ang": 0.2, "bader_charge_e": 0.04, "atoms'_Hirshfeld_moments_muB": [0.0, 0.0], "moment_of_the_cell_muB": 0.0, "highest_filled_and_lowest_empty_level_on_the_mesh_from_the_vacuum_eV": [-4.64, -1.22], "binding_within_the_cluster_lifted_off_and_frozen_eV": 2.26, "binding_of_that_frozen_cluster_to_the_slab_eV": 0.75, "distance_to_its_periodic_image_ang": 11.0, "atoms_from_its_middle_ang": ["Cu 0.97 0.50 -0.08", "Cu -0.97 -0.50 0.08"], "nearest_slab_atoms_ang": ["H 2.74 0.76 -0.64", "H -2.14 -1.79 -0.67", "H 1.57 2.11 -1.03", "H -2.99 -0.26 -0.14", "C 2.51 1.61 -1.32", "C -2.99 -1.09 -0.87", "O -1.59 0.56 -2.62", "H 3.31 2.34 -1.15", "H 0.52 -3.35 -0.16", "H -3.88 -1.68 -0.67", "Si -2.86 -0.44 -2.60", "Si 2.42 1.02 -3.08"]}, "heaped": {"shape": "a line", "raised_atoms": 1, "distances_between_neighbours_ang": [2.19], "each_atom's_nearest_in_the_slab_ang": ["H 3.06, H 3.38", "O 2.00"], "heights_over_the_clean_slab's_highest_atom_but_H_ang": [2.22, 0.16], "largest_move_of_a_slab_atom_but_H_ang": 0.12, "bader_charge_e": 0.01, "atoms'_Hirshfeld_moments_muB": [0.0, 0.0], "moment_of_the_cell_muB": 0.0, "highest_filled_and_lowest_empty_level_on_the_mesh_from_the_vacuum_eV": [-4.28, -1.67], "binding_within_the_cluster_lifted_off_and_frozen_eV": 2.26, "binding_of_that_frozen_cluster_to_the_slab_eV": 1.01, "distance_to_its_periodic_image_ang": 12.5, "atoms_from_its_middle_ang": ["Cu 0.22 0.31 1.03", "Cu -0.22 -0.31 -1.03"], "nearest_slab_atoms_ang": ["O -0.64 -0.92 -2.88", "H -2.42 -1.89 -0.50", "H -0.63 2.46 -0.98", "H 2.45 0.74 -1.47", "H -1.23 -3.12 -0.92", "Si 0.35 -0.18 -3.98", "Si -1.96 -1.93 -2.93", "C -2.16 -2.65 -1.25", "O 0.48 1.37 -3.55", "H 3.12 -0.80 -0.98"]}}, "states_in_HSE06+D3(BJ)": {"flat": {"moment_of_the_cell_muB": 0.0, "highest_filled_and_lowest_empty_level_on_the_mesh_from_the_vacuum_eV": [-4.74, -1.03]}, "heaped": {"moment_of_the_cell_muB": 0.0, "highest_filled_and_lowest_empty_level_on_the_mesh_from_the_vacuum_eV": [-4.92, -1.32]}, "clean slab": {"band_edges_from_the_vacuum_on_a_2x2_mesh_through_Gamma_eV": [-8.12, -0.72]}, "D3's_part_of_heaped_less_flat_which_can_jump_with_coordination_eV": 0.06}, "lone_adatom": {"binding_against_the_free_atom_eV": {"r²SCAN+rVV10": 0.48, "PBEsol": 0.35, "rev-vdW-DF2": 0.26, "HSE06+D3(BJ)": 0.24}, "in_r²SCAN+rVV10": {"each_atom's_nearest_in_the_slab_ang": ["O 2.10"], "heights_over_the_clean_slab's_highest_atom_but_H_ang": [0.25], "largest_move_of_a_slab_atom_but_H_ang": 0.11, "bader_charge_e": 0.03, "atoms'_Hirshfeld_moments_muB": [0.8], "moment_of_the_cell_muB": 1.0, "highest_filled_and_lowest_empty_level_on_the_mesh_from_the_vacuum_eV": [-3.98, -2.46]}}, "free_atom's_unpaired_electrons": {"r²SCAN+rVV10": 1.0, "PBEsol": 1.0, "rev-vdW-DF2": 1.0, "HSE06+D3(BJ)": 1.0}, "bulk_metal_cohesive_energy_eV": {"r²SCAN+rVV10": 4.14, "PBEsol": 4.08, "rev-vdW-DF2": 3.6}, "clean_slab_in_r²SCAN+rVV10": {"band_edges_from_the_vacuum_on_a_2x2_mesh_through_Gamma_eV": [-7.33, -0.64]}, "run_times": ["relaxations with a learned potential, and not DFT, 5 runs (129 to 130 atoms): 1 to 11 s each on one shared H100.", "search for a cluster's structures on the learned potential PET-MAD-S v1.6.0, 2 runs (129 to 130 atoms): 843 to 1,087 s each on 8 vCPUs (AMD EPYC).", "search for a cluster's structures on the learned potential PET-OMat-S v1.0.0, 2 runs (129 to 130 atoms): 603 to 604 s each on 8 vCPUs (AMD EPYC, Intel Xeon).", "r²SCAN+rVV10 points of a first look at a cluster (first steps chosen on PET-MAD-S v1.6.0, corrected to them), in the DFT code, 13 runs (129 to 130 atoms): 173 to 490 s each on 8 vCPUs (AMD EPYC, AMD EPYC 9755, Intel Xeon).", "r²SCAN+rVV10 points of a first look at a cluster (first steps chosen on PET-OMat-S v1.0.0, corrected to them), in the DFT code, 11 runs (129 to 130 atoms): 110 to 256 s each on 8 vCPUs (AMD EPYC, AMD EPYC 9755, Intel Xeon).", "r²SCAN+rVV10 points of a first look at a cluster, in the DFT code, 6 runs (129 to 130 atoms): 153 to 285 s each on 8 vCPUs (AMD EPYC 9755).", "r²SCAN+rVV10 points that relax a cluster (first steps chosen on PET-MAD-S v1.6.0, corrected to them), in the DFT code, 5 runs (129 to 130 atoms): 77 to 841 s each on 8 vCPUs (AMD EPYC 9755, Intel Xeon).", "r²SCAN+rVV10 points that relax a cluster, in the DFT code, 5 runs (129 to 130 atoms): 65 to 492 s each on 8 vCPUs (AMD EPYC, AMD EPYC 9755, Intel Xeon).", "r²SCAN+rVV10 points that relax a cluster, with the search for lower states (first steps chosen on PET-MAD-S v1.6.0, corrected to them), in the DFT code, 3 runs (130 atoms): 389 to 683 s each on 16 vCPUs (Intel Xeon).", "r²SCAN+rVV10 points that relax a cluster, with the search for lower states, in the DFT code, 3 runs (129 to 130 atoms): 385 to 505 s each on 16 vCPUs (Intel Xeon, Intel Xeon 6975P-C).", "search for a cluster's structures at the lone adatom's depth, on the learned potential PET-MAD-S v1.6.0 (130 atoms): 197 s on 16 vCPUs (Intel Xeon).", "search for a cluster's structures at the lone adatom's depth, on the learned potential PET-OMat-S v1.0.0 (130 atoms): 184 s on 16 vCPUs (AMD EPYC).", "PBEsol points that relax a cluster, with the search for lower states (first steps chosen on PET-MAD-S v1.6.0, corrected to them), in the DFT code, 2 runs (130 atoms): 126 to 348 s each on 16 vCPUs (AMD EPYC, Intel Xeon).", "rev-vdW-DF2 points that relax a cluster, with the search for lower states (first steps chosen on PET-MAD-S v1.6.0, corrected to them), in the DFT code, 2 runs (130 atoms): 231 to 724 s each on 16 vCPUs (Intel Xeon).", "HSE06+D3(BJ) single point of a cluster on its slab, with the search for lower states, in the DFT code, 3 runs (129 to 130 atoms): 786 to 2,292 s each on 32 vCPUs (AMD EPYC, AMD EPYC 9755, Intel Xeon).", "r²SCAN+rVV10 single points of a cluster lifted off its slab, with the search for lower states, in the DFT code, 2 runs (2 atoms): 59 to 113 s each on 8 vCPUs (Intel Xeon).", "r²SCAN+rVV10 relaxation of a clean slab (128 atoms): 196 s on 16 vCPUs (AMD EPYC 9R45).", "test of whether clusters break a slab's bonds, on the learned potential PET-MAD-S v1.6.0 (132 atoms): 352 s on 4 vCPUs (AMD EPYC).", "test of whether clusters break a slab's bonds, on the learned potential PET-OMat-S v1.0.0 (132 atoms): 329 s on 4 vCPUs (AMD EPYC).", "drawing of a cluster's random starts, 14 runs (129 to 134 atoms): 2 to 4 s each on 4 vCPUs (AMD EPYC, Intel Xeon).", "r²SCAN+rVV10 points that relax a cluster (first steps chosen on PET-OMat-S v1.0.0, corrected to them), in the DFT code (129 atoms): 1,421 s on 8 vCPUs (Intel Xeon).", "PBEsol relaxation of a clean slab, 2 runs (128 atoms): 65 to 355 s each on 16 vCPUs (Intel Xeon).", "PBEsol points that relax a cluster, with the search for lower states, in the DFT code (129 atoms): 202 s on 16 vCPUs (Intel Xeon).", "rev-vdW-DF2 relaxation of a clean slab, 2 runs (128 atoms): 61 to 260 s each on 16 vCPUs (AMD EPYC 9R45, Intel Xeon 6975P-C).", "rev-vdW-DF2 points that relax a cluster, with the search for lower states, in the DFT code (129 atoms): 582 s on 16 vCPUs (Intel Xeon).", "r²SCAN+rVV10 single point of a clean slab, with the search for lower states, in the DFT code (128 atoms): 211 s on 16 vCPUs (Intel Xeon).", "r²SCAN+rVV10 states of a free atom in the DFT code (1 atoms): 40 s on 8 vCPUs (AMD EPYC).", "r²SCAN+rVV10 relaxation of a bulk metal in the DFT code (1 atoms): 10 s on 8 vCPUs (AMD EPYC).", "r²SCAN+rVV10 single point of a clean slab, for its band edges, in the DFT code (128 atoms): 27 s on 32 vCPUs (AMD EPYC).", "PBEsol single point of a clean slab, with the search for lower states, in the DFT code (128 atoms): 131 s on 16 vCPUs (Intel Xeon).", "PBEsol states of a free atom in the DFT code (1 atoms): 11 s on 8 vCPUs (AMD EPYC).", "PBEsol relaxation of a bulk metal in the DFT code (1 atoms): 8 s on 8 vCPUs (AMD EPYC).", "rev-vdW-DF2 single point of a clean slab, with the search for lower states, in the DFT code (128 atoms): 150 s on 16 vCPUs (Intel Xeon 6975P-C).", "rev-vdW-DF2 states of a free atom in the DFT code (1 atoms): 20 s on 8 vCPUs (AMD EPYC).", "rev-vdW-DF2 relaxation of a bulk metal in the DFT code (1 atoms): 8 s on 8 vCPUs (AMD EPYC).", "HSE06+D3(BJ) single point of a clean slab, with the search for lower states, in the DFT code (128 atoms): 1,449 s on 32 vCPUs (Intel Xeon).", "HSE06+D3(BJ) states of a free atom in the DFT code (1 atoms): 29 s on 8 vCPUs (AMD EPYC).", "HSE06+D3(BJ) single point of a clean slab, for its band edges, in the DFT code (128 atoms): 167 s on 32 vCPUs (AMD EPYC)."]}